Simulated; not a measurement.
{"what": "One H atom of 12 eV hits bare Si(100), with buckled dimers (p(2×2)), along the normal, as an ion from a plasma would", "aimed_at": "a point 0.1 Å from the middle of the widest gap between the top atoms", "series": "Other records change one of the energy, the projectile, the angle, the aim and the surface.", "method": "Born–Oppenheimer dynamics on r²SCAN forces from plane-wave PAW DFT in VASP, at a cutoff of 400 eV, with the PAW files Si_GW and H_GW, the Γ point, Gaussian smearing of 0.08 eV and no dipole correction. Our script moved the atoms by velocity Verlet, with a varying time step. The slab was relaxed in r²SCAN, to forces of 0.04 eV/Å, and starts at rest, with no thermal or zero-point motion. The H arrives as a neutral atom with 12 eV far from the surface, and stands for an ion that has been neutralised on its way in. It starts spin-polarised, and the total spin is free to change. The atoms at the slab's back are on weak springs, with friction and a mass of at least 16 daltons, so that they take up the shock as a deep solid would. Atoms over 6.1 Å to the side of the first contact have a weaker friction, which takes up what would have spread sideways, unless the projectile has touched them or they're off their sites. Spin-polarised states are tried as atoms come loose. They're also tried every 70 steps while a bond is broken. If a trial's state is lower, and the atom or group that gains the moment is loose, that gets the difference back as motion, having been pulled back by too high a state. Otherwise the difference is lost. Whatever comes clear of the slab is taken out of the cell, and its energy is corrected for the rest of its way by calculating it and the slab apart. The run ends 60 fs after the last atom had 1 eV or was on its way out, or at a limit of time or steps. It goes on for up to 510 fs after the hardest collision while a halogen, or a projectile heavier than He, is driven in and most of the energy is potential, since it may then rebound. If a bond has changed, an atom other than H is over 2 Å from its place, or the slab has gained or lost an atom, it's then relaxed with its back held, which is a sudden quench.", "surface": "The slab was cut from the bulk crystal, with 7 atomic layers and an H-capped back. The lowest 2 layers and their H are held. The p(2×2) buckling stands in for the real face's closely related c(4×2). For this impact it was repeated sideways, to 2 times the area and thickened by 2.7 Å of its crystal. The cell is Si₁₄₄H₃₂, over 236 Å², and 11.9 Å thick. Here only 64 atoms count as its back, and the rest are free.", "known_errors": "This is one trajectory, and no yield or mean. The first collision changes smoothly with the aim and the energy, but what leaves and what damage stays can change wholly with a shift of a few tenths of an Å, as a real surface's vibrations would bring. The surface is undamaged, where one under a plasma is soon disordered. The electrons stay in their ground state, so an ion's neutralisation energy and any heating of the electrons are left out. Along the part of its path that lies no more than 1 Å outside the slab, Lindhard and Scharff's formula puts the projectile's loss to them at 0.9 eV (7% of its energy), which is only a rough guide for so slow an atom. The usual cells' sizes and frictions were tested with the learned potential NEP89 and a ZBL repulsion, on 780 impacts of Ar at 25 to 75 eV on 13 surfaces, against cells of about 800 to 1,500 atoms, which for the amorphous ones were wider but no deeper. The projectile's fate was the same in 97%, and the energy that it kept differed by a mean 0.4% of the impact's. Where either cell lost an atom off its top, both lost as many in about 70%. The counts of broken bonds differed by 28% of their mean. This sort of impact hasn't been checked against measurements.", "depths": "Depths count down from the host's top, which is the highest atom of its own elements in the slab at rest, outside any loose molecule, and are negative above that. Bonds are judged by distance.", "first_atoms_near_the_line_of_flight_in_r²SCAN": [{"atom": "Si", "depth_Å": 1.45, "off_the_line_by_Å": 2.0, "bonded_to": "4 Si", "its_shortest_bond_Å": 2.33}, {"atom": "Si", "depth_Å": 2.67, "off_the_line_by_Å": 0.1, "bonded_to": "4 Si", "its_shortest_bond_Å": 2.38}, {"atom": "Si", "depth_Å": 4.08, "off_the_line_by_Å": 1.83, "bonded_to": "4 Si", "its_shortest_bond_Å": 2.37}, {"atom": "Si", "depth_Å": 6.91, "off_the_line_by_Å": 1.85, "bonded_to": "4 Si", "its_shortest_bond_Å": 2.34}], "outcome_in_r²SCAN": "The H is reflected, and keeps 10.15 eV (84.6% of its energy). Nothing else leaves within 81 fs. No bond is left broken or new.", "the_trajectory_in_r²SCAN": {"fs": 81, "steps": 118, "the_projectile's_greatest_depth_Å": 1.86, "its_closest_approaches_Å": {"Si": 0.83}, "what_came_clear": [{"what": "H", "through": "the top", "clear_after_fs": 18, "kinetic_energy_far_away_eV": 10.15, "degrees_from_the_normal": 23, "turned_by_degrees": 157, "cost_of_the_rest_of_its_way_when_taken_out_eV": 0.08}], "greatest_kinetic_energy_of_one_of_the_slab's_atoms_eV": {"Si": {"in_the_trajectory": 1.73, "from_a_head-on_collision_of_two_free_atoms": 1.61}}, "where_the_energy_is_at_the_end_eV": {"the_motion_of_all_that_left": 10.15, "the_motion_of_all_that_stayed": 0.92, "potential_energy": 0.85, "taken_up_by_friction": 0.01, "lost_in_changes_of_electronic_state": 0.0, "lost_by_the_total's_error": 0.06}, "some_steps": {"columns": ["fs", "the projectile's depth, Å", "its kinetic energy, eV", "its nearest atom, Å", "the slab's kinetic energy, eV", "the potential energy, eV"], "rows": [[0.2, -0.86, 12.17, "Si 3.05", 0.0, -0.17], [1.5, -0.23, 12.23, "Si 2.61", 0.0, -0.23], [2.8, 0.4, 12.36, "Si 2.26", 0.0, -0.37], [4.1, 1.03, 12.56, "Si 1.65", 0.0, -0.58], [5.4, 1.65, 8.11, "Si 1.03", 0.02, 3.8], [6.4, 1.86, 0.28, "Si 0.83", 0.56, 11.25], [7.9, 1.43, 10.4, "Si 1.33", 1.69, -0.13], [9.2, 0.83, 10.69, "Si 1.93", 1.72, -0.43], [12.0, -0.36, 10.55, "Si 2.42", 1.56, -0.16], [13.4, -0.96, 10.61, "Si 2.41", 1.45, -0.11], [14.8, -1.55, 10.57, "Si 2.54", 1.33, 0.05], [17.7, -2.71, 10.27, "Si 3.15", 1.07, 0.6], [59.5, null, null, null, 0.69, 1.1]]}}, "the_hardest_collision": {"about": "The step with the greatest force on the projectile, before anything had left. Its potential energy counts from the slab at rest and the projectile far away, and is a single point in each method on r²SCAN's structures. ", "fs": 6.4, "depth_Å": 1.86, "nearest_atom": "Si", "distance_Å": 0.83, "r²SCAN_force_eV_per_Å": 56.5, "the_projectile's_kinetic_energy_eV": 0.28, "potential_energy_eV": {"r²SCAN": 11.25, "r²SCAN+rVV10": 11.23, "PBEsol": 11.02, "RPBE": 11.39}, "the_methods'_spread": "0.37 eV, which is 3% of the impact's energy"}, "starting_structure": {"about": "36 atoms at and beneath the first contact, relaxed in r²SCAN. All places are in Cartesian Å, with x and y from the aim, and z from the host's top. The line of flight crosses x = y = 0 at z = -0.01.", "cell": [[10.872, 10.872, 0.0], [-10.872, 10.872, 0.0], [0.0, 0.0, 25.9]], "r²SCAN_gap_on_these_k-points_eV": 0.43, "atoms": ["Si -3.27 0.42 0.00", "Si 3.07 -0.48 -0.01", "Si 4.63 -2.05 -0.70", "Si -0.80 3.39 -0.71", "Si 0.61 -3.46 -0.71", "Si -4.83 1.98 -0.71", "Si -1.60 1.33 -1.43", "Si 3.83 -4.11 -1.43", "Si -4.18 -1.24 -1.43", "Si 1.26 4.20 -1.44", "Si 1.42 -1.40 -1.45", "Si 3.99 1.17 -1.45", "Si -1.45 -4.27 -1.45", "Si -4.01 4.04 -1.45", "Si -2.81 -2.75 -2.67", "Si -0.09 -0.04 -2.67", "Si 2.62 2.69 -2.68", "Si 2.63 -2.76 -2.98", "Si -2.80 2.68 -2.98", "Si 5.35 -0.04 -2.98", "Si -0.09 5.40 -2.98", "Si -0.09 -5.47 -2.98", "Si -5.53 -0.04 -2.98", "Si 1.25 1.34 -4.08", "Si -1.43 -1.42 -4.08", "Si 3.97 -1.37 -4.31", "Si -1.47 4.06 -4.31", "Si 1.29 -4.13 -4.31", "Si -4.15 1.30 -4.31", "Si 2.57 0.02 -5.55", "Si -0.07 2.66 -5.55", "Si -0.11 -2.74 -5.55", "Si -2.75 -0.09 -5.55", "Si -1.43 1.30 -6.90", "Si 1.25 -1.37 -6.91", "Si -0.09 -0.04 -8.28"]}, "run_times": ["r²SCAN relaxation in VASP (176 atoms): 1,310 s on 32 vCPUs (Intel Xeon).", "single points of a free atom or molecule in VASP, in several spin states (r²SCAN) (1 atoms): 30 s on 16 vCPUs (AMD EPYC).", "a leg of a r²SCAN trajectory in VASP, 2 runs (177 atoms): 5,480 to 7,380 s each on 32 vCPUs (AMD EPYC, Intel Xeon).", "single points in VASP (r²SCAN, r²SCAN+rVV10, PBEsol, RPBE), 2 runs (176 to 177 atoms): 286 to 1,432 s each on 32 vCPUs (AMD EPYC).", "single points of a free atom or molecule in VASP, in several spin states (r²SCAN, r²SCAN+rVV10, PBEsol, RPBE) (1 atoms): 65 s on 16 vCPUs (AMD EPYC).", "r²SCAN single point in VASP, with Bader's charges by critic2 (176 atoms): 283 s on 32 vCPUs (AMD EPYC)."]}